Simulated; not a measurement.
{"formula": "Ga4B6O15", "space_group": "R3", "property": "elastic stiffness", "method": {"name": "r²SCAN, from the stresses under strains of about 1% with the atoms relaxed, at 0 K", "program": "dft", "known_error": "In our tests of r²SCAN on semiconductors and insulators without moments, the bulk modulus was typically 6% from the measured one (167 crystals), and the shear modulus 4%, mostly too high (57)."}, "notes": ["The constants are the independent ones, in Voigt's notation, with x along a and y in the plane of a and b.", "The first three moduli are a polycrystal's, as Hill's means of Reuss's and Voigt's bounds, and they give the sound speeds and the Debye temperature. The hydrostatic bulk modulus is a single crystal's, in the limit of zero pressure. The minimum conductivity is Cahill's estimate of what vibrations alone would carry in the same solid fully disordered, at high temperature, and isn't the crystal's.", "An elastically stable crystal can still have unstable vibrations.", "The remaining notes are on the crystal's structure and ground state.", "The gap in r²SCAN is typically 20 to 30% too narrow, by our tests."], "structure": {"cell": {"a": 11.854, "c": 6.572}, "sites": [["Ga", "3a", 0, 0, 0], ["Ga", "9b", 0.0283, 0.7707, 0.0593], ["B", "9b", 0.1832, 0.0448, 0.3174], ["B", "9b", 0.1953, 0.725, 0.3241], ["O", "9b", 0.0538, 0.1528, 0.1888], ["O", "9b", 0.0717, 0.6842, 0.2629], ["O", "9b", 0.1542, 0.1201, 0.8558], ["O", "9b", 0.1614, 0.0337, 0.5264], ["O", "9b", 0.1779, 0.7968, 0.9006]], "relaxed_in": "r²SCAN", "starting_structure": "a guess, made by putting other elements into another crystal's structure, and relaxing or resizing it with learned potentials"}, "values": {"bulk_modulus_GPa": 98.6, "shear_modulus_GPa": 59.0, "young_modulus_GPa": 147, "poisson_ratio": 0.25, "elastically_stable": true, "elastic_constants_GPa": {"C11": 129, "C12": 47.3, "C13": 74.1, "C33": 339, "C44": 74.8, "C14": -13.4, "C15": 1.7}, "density_g_per_cm3": 3.64, "hydrostatic_bulk_modulus_GPa": 87.4, "bulk_modulus_bounds_GPa": [87.4, 110], "shear_modulus_bounds_GPa": [53.1, 64.8], "universal_anisotropy_index": 1.4, "bulk_over_shear_modulus": 1.67, "young_moduli_along_x_y_z_GPa": [100, 100, 276], "linear_compressibilities_along_x_y_z_per_TPa": [5.43, 5.43, 0.57], "longitudinal_sound_speed_km_per_s": 6.98, "transverse_sound_speed_km_per_s": 4.03, "mean_sound_speed_km_per_s": 4.47, "debye_temperature_K": 605, "minimum_lattice_thermal_conductivity_W_per_m_K": 1.7}, "ground_state": {"method": "r²SCAN", "program": "dft", "energy_above_hull_meV_per_atom": 29, "magnetic_order": "none"}, "run_times": {"this_property": ["r²SCAN relaxation in a fixed cell for the elastic constants, 5 runs (25 atoms, 80 k-points): from 12 s (2 steps) to 46 s (5 steps) on 16 vCPUs (AMD EPYC), summing to 2.6 min."]}}